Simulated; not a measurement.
{"material": "amorphous Si₉₂Y₈ oxynitride with 10% N", "family": "silicate, aluminate and oxynitride glasses", "design": {"Al": 0, "Mg": 0, "Sr": 0, "La": 0, "Y": 8, "Sc": 0, "Ta": 0, "Ti": 0, "nitrogen": 10}, "nominal_atomic_percent": {"Si": 32.09, "Y": 2.79, "O": 58.6, "N": 6.51}, "method": "One small cell of this glass, which a learned potential quenched from the melt. r²SCAN in the DFT code relaxed the atoms without spin, in a cell whose volume the potential had set, and HSE06 was run on the result. A gap lies between a cell's highest filled and lowest empty levels at Γ, so tail and defect states count. The formation energy is from the elements' crystals and O₂ and N₂ molecules, with no correction. The quench is many orders of magnitude faster than any real melt's, and the glass has no hydrogen or pores, so a deposited film may be denser or lighter. This composition may crystallise, unmix or lose nitrogen when it is really melted.", "check_against_measurements": "None of these values has been checked against measurements.", "atoms_in_the_cell": {"N": 5, "O": 46, "Si": 26, "Y": 1}, "shows_crystalline_order": false, "formation_energy_ev_per_atom": -2.706, "r2scan_gap_ev": 3.455, "hse06_gap_ev": 4.388, "relaxation": {"converged": true, "steps": 7, "energy_change_ev": -0.118, "largest_force_left_ev_per_angstrom": 0.04}, "structure_from_the_learned_potential": {"cubic_cell_side_angstrom": 10.353, "positions_angstrom": {"N": [[7.072, 10.286, 7.178], [8.074, 1.635, 9.199], [1.665, 0.378, 2.805], [6.739, 2.506, 5.812], [3.912, 2.709, 6.57]], "O": [[5.929, 3.24, 8.373], [2.614, 0.663, 0.315], [2.12, 2.905, 1.639], [1.22, 6.937, 3.711], [9.161, 9.433, 8.837], [7.597, 7.83, 6.126], [3.192, 8.815, 4.232], [3.275, 0.569, 8.086], [8.232, 3.5, 3.704], [0.302, 4.383, 2.751], [6.86, 9.586, 9.826], [6.378, 2.971, 0.63], [8.029, 4.323, 9.329], [9.187, 1.249, 6.185], [3.262, 8.082, 6.869], [7.919, 6.439, 2.048], [5.279, 6.39, 2.62], [7.423, 0.209, 4.477], [5.041, 1.095, 10.079], [5.93, 7.917, 8.105], [0.185, 10.117, 0.594], [0.123, 5.046, 9.345], [0.662, 9.193, 4.849], [3.138, 4.84, 3.099], [9.436, 6.789, 4.862], [9.119, 9.749, 2.662], [2.176, 6.603, 8.861], [5.566, 4.252, 4.073], [6.705, 8.634, 2.714], [8.901, 6.077, 7.503], [5.336, 8.82, 5.651], [1.271, 1.998, 7.116], [1.328, 8.978, 8.631], [9.636, 3.647, 7.229], [1.639, 5.591, 1.03], [4.195, 6.44, 4.975], [5.992, 7.37, 0.411], [4.314, 1.574, 2.133], [9.847, 1.872, 2.397], [6.788, 0.769, 1.986], [0.935, 7.214, 6.568], [0.212, 2.915, 4.84], [2.581, 0.613, 5.457], [4.204, 9.044, 9.731], [7.447, 5.19, 5.546], [0.191, 7.516, 0.093]], "Si": [[1.948, 7.765, 7.718], [5.457, 2.751, 6.937], [5.662, 1.601, 1.16], [8.332, 6.43, 6.037], [7.0, 3.857, 4.729], [7.497, 10.024, 2.951], [7.609, 0.966, 5.906], [1.084, 6.165, 9.945], [2.034, 9.967, 4.329], [9.228, 4.727, 8.35], [6.513, 7.192, 1.948], [0.097, 9.073, 9.711], [10.273, 2.431, 6.386], [9.793, 3.116, 3.438], [3.978, 8.001, 5.401], [2.806, 1.506, 6.812], [7.146, 2.942, 9.491], [4.535, 5.473, 3.699], [5.737, 8.46, 9.624], [3.743, 0.251, 9.586], [6.463, 8.733, 6.793], [7.826, 0.084, 8.792], [0.019, 0.339, 2.115], [1.904, 4.405, 2.169], [0.562, 7.559, 5.025], [2.717, 1.377, 1.777]], "Y": [[9.958, 6.609, 2.363]]}}, "structure_relaxed_by_dft": {"cubic_cell_side_angstrom": 10.353, "positions_angstrom": {"N": [[7.074, 10.31, 7.197], [8.122, 1.628, 9.268], [1.66, 0.374, 2.824], [6.775, 2.526, 5.807], [3.946, 2.654, 6.483]], "O": [[5.944, 3.119, 8.373], [2.637, 0.671, 0.338], [2.134, 2.883, 1.659], [1.167, 7.004, 3.621], [9.157, 9.409, 8.846], [7.602, 7.85, 6.117], [3.144, 8.787, 4.269], [3.274, 0.611, 8.108], [8.26, 3.531, 3.706], [0.33, 4.363, 2.764], [6.864, 9.583, 9.834], [6.383, 2.993, 0.646], [7.985, 4.335, 9.307], [9.208, 1.247, 6.199], [3.288, 8.094, 6.896], [7.874, 6.471, 2.055], [5.237, 6.441, 2.637], [7.454, 0.225, 4.483], [5.069, 1.087, 10.101], [5.935, 7.934, 8.095], [0.206, 10.089, 0.598], [0.094, 5.035, 9.347], [0.622, 9.195, 4.859], [3.145, 4.845, 3.096], [9.439, 6.768, 4.866], [9.107, 9.752, 2.639], [2.171, 6.565, 8.823], [5.581, 4.276, 4.06], [6.673, 8.671, 2.708], [8.899, 6.098, 7.516], [5.338, 8.833, 5.635], [1.282, 2.061, 7.15], [1.31, 8.947, 8.594], [9.604, 3.665, 7.205], [1.637, 5.541, 0.998], [4.181, 6.438, 4.997], [5.958, 7.369, 0.408], [4.328, 1.584, 2.158], [9.845, 1.863, 2.39], [6.81, 0.802, 1.99], [0.983, 7.188, 6.508], [0.233, 2.887, 4.842], [2.525, 0.587, 5.498], [4.21, 9.065, 9.715], [7.434, 5.21, 5.545], [0.202, 7.49, 0.078]], "Si": [[1.954, 7.739, 7.694], [5.47, 2.696, 6.926], [5.672, 1.62, 1.166], [8.331, 6.447, 6.045], [7.013, 3.87, 4.731], [7.486, 10.044, 2.953], [7.632, 0.983, 5.915], [1.085, 6.14, 9.922], [1.999, 9.953, 4.355], [9.2, 4.731, 8.342], [6.47, 7.228, 1.946], [0.105, 9.06, 9.698], [10.276, 2.445, 6.4], [9.807, 3.092, 3.447], [3.981, 8.006, 5.416], [2.797, 1.522, 6.814], [7.159, 2.924, 9.512], [4.533, 5.489, 3.712], [5.731, 8.469, 9.617], [3.764, 0.274, 9.595], [6.463, 8.755, 6.791], [7.839, 0.094, 8.83], [0.018, 0.325, 2.115], [1.922, 4.388, 2.162], [0.546, 7.558, 4.984], [2.745, 1.359, 1.801]], "Y": [[9.921, 6.538, 2.308]]}}, "run_times": ["a learned potential's quench at 7 K/ps in LAMMPS, 4 melts to a run, 4 runs (399 to 401 atoms): 4,694 to 5,577 s each on 4 vCPUs (AMD EPYC).", "a learned potential's quench of 6 small cells in LAMMPS (80 atoms): 321 s on 4 vCPUs (AMD EPYC).", "r²SCAN relaxation, 6 runs (78 to 83 atoms): 35 to 125 s each on 16 vCPUs (AMD EPYC, Intel Xeon).", "r²SCAN single point, 6 runs (78 to 83 atoms): 6 to 9 s each on 16 vCPUs (AMD EPYC, Intel Xeon).", "HSE06 single point, 6 runs (78 to 83 atoms): 10 to 57 s each on 16 vCPUs (AMD EPYC, Intel Xeon)."]}